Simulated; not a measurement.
{"formula": "FrCdCmTe3", "space_group": "Cmcm", "property": "magnetic ordering temperature, exchange couplings and magnons", "method": {"name": "r²SCAN+rVV10 fit to collinear orders' energies, with a classical Monte Carlo", "program": "The DFT code and UppASD 6.0.2", "known_error": "Our tests had too few crystals with such spins to give its error."}, "notes": ["The couplings are from the energies of collinear orders, with the relaxed crystal held. 12 runs were made, in cells of up to 24 atoms. The k-meshes have 12 to 24 points.", "The Curie–Weiss temperature is much rougher than an ordering temperature, and can have the wrong sign where couplings compete.", "With the same couplings, quantum spins S would have mean-field and Curie–Weiss temperatures (S + 1)/S times as large as these classical ones.", "The remaining notes are on the crystal's structure and ground state.", "Nearly all the compounds of Cm and Fr from which the hull is built are copies of like elements' compounds, so a missing competing phase is likelier than usual.", "The gap in r²SCAN+rVV10 is typically 20 to 30% too narrow, by our tests.", "With spin–orbit coupling a gap in r²SCAN+rVV10 is usually too narrow, so it needn't be nearer the real one than the gap without.", "r²SCAN+rVV10 can choose the wrong magnetic order, or give one to a crystal that really has none."], "caution": "Some of these results are doubtful; see the notes after them.", "structure": {"cell": {"a": 4.553, "b": 17.03, "c": 11.932}, "sites": [["Fr", "4c", 0, 0.2534, 0.25], ["Cd", "4c", 0, 0.5411, 0.25], ["Cm", "4a", 0, 0, 0], ["Te", "4c", 0, 0.9381, 0.25], ["Te", "8f", 0, 0.3759, 0.5478]], "relaxed_in": "r²SCAN+rVV10", "starting_structure": "a guess, made by putting other elements into another crystal's structure, with its cell estimated from like compounds, by learned potentials and a fit to DFT's volumes"}, "values": {"neel_temperature_K": null}, "ground_state": {"method": "r²SCAN+rVV10", "program": "dft", "energy_above_hull_meV_per_atom": 0, "magnetic_order": "antiferromagnetic"}, "notes_on_the_results": {"notes": ["The fit is too poor for any of the figures below to be given as a value. Such a misfit comes from couplings of more than two spins, from orbitals that are filled differently in different orders, or from longer couplings than could be fitted.", "They are fitted to E = −Σ J e·e over pairs of unit vectors, so a positive J favours parallel spins. There are 4 couplings, out to 8.8 Å, which take in those of longer bonds. Of the couplings, 2 are too small to tell from none, and taken as none. The model lacks a coupling between spins two steps apart along a row of neighbours, at 9.1 Å, which no order in a merely doubled cell can show. The fit misses the energies by 0.32 meV per spin, where those energies span 5.3 meV per spin. The spins are Cm 7.0 μB, by the orders' net moments. Spin–orbit coupling is left out, and the functional describes the f moments of Cm badly, so what follows may be far from the truth.", "The chief couplings in meV, each with the first atom's number of such neighbours and how their spins lie: Cm–Cm −1.67 (2 at 4.55 Å, opposed), −0.90 (2 at 5.97 Å, opposed).", "All of one atom's couplings add up to: Cm +5.14 meV. In such a sum each counts as positive where it favours this order. In the model, parallel spins lie 5.1 meV per spin above this order, with the structure held.", "In the model this order is stable against every small turn, so no spiral, canting or other order lies lower.", "In a classical Monte Carlo (UppASD) it orders at 8.0 K, against 20 K in mean field. In one direction its order has next to no stiffness, since its layers or chains are hardly coupled or since couplings cancel, and a lone layer or chain of such spins never quite orders. So the Monte Carlo's figure is only an estimate: the temperature at which the order spreads across the finite sample that was simulated, or across one of its layers. Whether and where the real crystal orders would depend on its anisotropy and on quantum fluctuations, which are left out. The Curie–Weiss temperature is −20 K for these classical spins.", "Magnons, by UppASD's linear spin-wave theory without anisotropy: their band is 1.5 meV wide, and long waves travel at 0.82 km/s in the fastest direction. The long waves' speed in the slowest direction couldn't be settled.", "The remaining notes are on the crystal's structure and ground state.", "The ground state's band edges weren't searched for again with spin–orbit coupling, so its gap with that may be too wide."]}, "run_times": {"this_property": ["r²SCAN+rVV10 single point, 10 runs (24 atoms, spin-polarised): from 43 s (15 k-points) to 2.5 min (12 k-points) on 16 vCPUs, summing to 14 min.", "r²SCAN+rVV10 single point, 2 runs (12 atoms, 24 k-points, spin-polarised): 2.1 min each on 4 vCPUs (Intel Xeon).", "UppASD, classical Heisenberg Monte Carlo temperature scan with the model's ground state and spin waves (4 spins and 8 couplings per cell, supercells of some thousands of spins): 43 s on 16 vCPUs (Intel Xeon).", "Together these used 4.2 vCPU-hours."]}}